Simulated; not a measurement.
{"formula": "MnSe2", "space_group": "R-3m", "property": "magnetocrystalline anisotropy and orbital moments", "method": {"name": "r²SCAN with spin–orbit coupling, in the projected form, by second variation, summed by tetrahedra", "program": "dft", "known_error": "On 20 ferromagnetic metals in our tests, given their measured structures and orders, it had the measured easy direction for 16 and the anisotropy constant within a factor of two for 10, but another order can reverse its sign. r²SCAN has no unique form for spins that can tilt. On 60 random magnets with small cells, in the DFT code but with smearing, older PAW data and coarser k-meshes, the spin–orbit part in its multicollinear form, which we trust less, differed from the projected form's by a median of 21%, and had the other sign for 6. In the projected form, second variation came within 10% of self-consistent runs for 56 of the 58 of those that had both."}, "notes": ["These values belong to the calculated collinear order, which may well not be the real one, and another order would have others.", "The anisotropy field is 2K/M, the magnetic hardness is √(K/μ₀M²), and the bound on the energy product is for a coercivity as large as that field.", "The anisotropy is for 0 K, and includes the dipolar energy. We haven't tested the orbital moments against measurements.", "The remaining notes are on the crystal's structure and ground state.", "Without a U, r²SCAN+rVV10 can turn an insulating sulfide or selenide with moments into a metal, as r²SCAN did GaV₄S₈ in our tests, though most such metals had no gap in HSE06 either.", "r²SCAN+rVV10 can give a metal moments that are too large, or that the real one lacks, and can choose the wrong order.", "r²SCAN's large moments on Mn made several metals' volumes over 5% too large in our tests."], "caution": "The crystal's structure or ground state is in some doubt; see the notes after the results.", "values": {"anisotropy_constant_MJ_per_m3": 1.07, "anisotropy_energy_meV_per_magnetic_atom": 0.43, "easy_axis": "c", "direction_is_clear_of_the_k_point_error": true, "anisotropy_field_T": 5.0, "magnetic_hardness_parameter": 2.14, "bound_on_the_energy_product_kJ_per_m3": 59, "spin_magnetisation_T": 0.54, "orbital_moments_μB": {"spins along c": {"Mn": 0.029, "Se": 0.018}, "spins along b": {"Mn": 0.026, "Se": 0.017}}}, "measured": ["Measured on MnSe2 (P-3m1): saturation moment per atom 1.3 μB (monolayer, film, approximate, MBE-grown on GaSe-seeded GaAs)."], "structure": {"cell": {"a": 3.541, "c": 17.803}, "sites": [["Mn", "3a", 0, 0, 0], ["Se", "6c", "1/3", "-1/3", 0.4121]], "relaxed_in": "r²SCAN+rVV10", "starting_structure": "a guess, made by putting other elements into another crystal's structure, and relaxing or resizing it with learned potentials"}, "ground_state": {"method": "r²SCAN+rVV10", "program": "dft", "energy_above_hull_meV_per_atom": 6, "magnetic_order": "ferromagnetic"}, "notes_on_the_results": {"notes": ["Spin–orbit coupling is added to the collinear state by second variation. In r²SCAN the spin moments within atomic spheres are Mn 3.27, Se −0.16 μB.", "The easiest direction is c. Spins along b cost 0.43 meV per magnetic atom more, and along [210], the hardest, 0.44. The barrier between the first two is K = 1.07 MJ/m³, to within about 0.06 from the k-points and how they are summed.", "In meV per magnetic atom, the energy along b less that along c is made of +0.44 from spin–orbit coupling in second variation with smearing, +0.04 from removing the smearing and −0.05 from the dipolar fields between the atoms (without a sample's shape). Half the change in each element's spin–orbit energy is Mn +0.00, Se +0.35. That splits what two elements cause together equally between them, and would add up to the first part if second order were exact.", "Orbital moments are means over a site's atoms, projected on orthogonalised (Löwdin) atomic orbitals, in second variation, and positive where parallel to the atom's spin.", "The dipolar part is summed over the spin density of the run without spin–orbit coupling. It leaves out each atom's field on itself, taking an atom to be all the points that lie nearest to it.", "In its projected form, r²SCAN sees the spin density only along the direction that is being tested, so a tilt of the spins away from that direction has no exchange field.", "The finest k-mesh has 5,184 points. The directions' energies are summed on it by tetrahedra, which have no smearing but converge more slowly with the k-mesh. The density, the spin and orbital moments and the elements' shares have a Gaussian smearing of 0.1 eV. The PAW data and the cutoff, of 528 eV, are the defaults of the DFT code.", "The remaining notes are on the crystal's structure and ground state.", "The crystal's relaxation moved far from the starting structure.", "The crystal lies 6 meV per atom above another structure of this formula, one built by analogy with a form of VSe₂, in space group P-3m1."]}, "run_times": {"this_property": ["r²SCAN single point (12 atoms, 192 k-points, spin-polarised): 31 s on 8 vCPUs (Intel Xeon).", "NumPy and SciPy, dipolar sum over the spin density: 3 s on 8 vCPUs (Intel Xeon).", "r²SCAN single point with force-theorem magnetic anisotropy, continued from the converged state, 3 runs (12 atoms, 192 k-points, spin-polarised): from 2.0 min to 18 min (5,184-point k-mesh for the non-self-consistent bands) on 8 vCPUs (Intel Xeon), summing to 26 min.", "Together these used 3.6 vCPU-hours."]}}